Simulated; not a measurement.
{"formula": "Sr5Sb3F", "space_group": "I4/mcm", "property": "Seebeck coefficient against doping and temperature", "of": {"carriers": "electrons"}, "method": {"name": "Boltzmann equation at a constant relaxation time, on HSE06's bands with spin–orbit coupling, as our own script fitted them to its levels and r²SCAN's", "program": "The DFT code and BoltzTraP2 26.3.1", "known_error": "In our tests on 16 doped crystals with gaps under 1 eV in r²SCAN, it missed 66 measured coefficients by 20 μV/K in the median, and nine in ten by under 70."}, "notes": ["BoltzTraP2 interpolated the bands from 167 k-points that symmetry leaves distinct, and misses further points near the edges by about 2 meV.", "Each mass is that of one parabolic band with as many electrons and the same conductivity or Seebeck coefficient. Those are of the electrons alone, and count the undoped crystal's own among them.", "The values without an axis are for grains of all orientations side by side.", "While one sign of carrier conducts, the coefficient depends on how the relaxation time changes with energy, and not on its length. The second set of values has scattering in proportion to the density of states, which in doped crystals missed measurements by more, nearly always falling short, and sometimes had the wrong sign.", "Doping only moves the Fermi level in the static crystal's bands, which is crude at 10²¹ per cm³. Phonon drag and polarons are left out, and whether the crystal can be so doped or so heated isn't calculated.", "The remaining notes are on the crystal's structure and ground state.", "Without spin–orbit coupling, a narrow gap in r²SCAN+rVV10 of a compound of Sb, Te, Hg or Tl can be too wide as well as too narrow.", "With spin–orbit coupling a gap in r²SCAN+rVV10 is usually too narrow, so it needn't be nearer the real one than the gap without."], "caution": "Some of these results are doubtful; see the notes after them.", "structure": {"cell": {"a": 8.93, "c": 14.608}, "sites": [["Sr", "4c", 0, 0, 0], ["Sr", "16l", 0.1497, 0.6497, 0.1412], ["Sb", "4a", 0, 0, 0.25], ["Sb", "8h", 0.3454, 0.8454, 0], ["F", "4b", 0, 0.5, 0.25]], "relaxed_in": "r²SCAN+rVV10", "starting_structure": "a guess, made by putting other elements into another crystal's structure, and relaxing or resizing it with learned potentials"}, "values": {"net_doping_per_cm3": [1e+18, 1e+19, 1e+20, 1e+21], "seebeck_coefficient_microvolt_per_K": {"300 K": [-496, -301, -129, -35], "600 K": [-599, -402, -215, -67], "900 K": [-614, -457, -264, -91]}, "seebeck_coefficient_with_scattering_by_density_of_states_microvolt_per_K": {"300 K": [-445, -251, -81, -15], "600 K": [-530, -333, -146, -28], "900 K": [-454, -385, -195, -42]}, "seebeck_coefficient_by_axis_microvolt_per_K": {"a": {"300 K": [-497, -301, -129, -41], "600 K": [-600, -402, -216, -71], "900 K": [-604, -458, -266, -93]}, "c": {"300 K": [-495, -300, -130, -21], "600 K": [-597, -400, -212, -56], "900 K": [-640, -452, -258, -86]}}, "conductivity_over_relaxation_time_1e18_per_ohm_m_s": {"300 K": [0.056, 0.56, 5.5, 45], "600 K": [0.053, 0.53, 5.2, 41], "900 K": [0.05, 0.48, 4.7, 36]}, "conductivity_over_relaxation_time_by_axis_1e18_per_ohm_m_s": {"a": {"300 K": [0.059, 0.59, 5.8, 48], "600 K": [0.056, 0.56, 5.5, 45], "900 K": [0.054, 0.51, 5.0, 40]}, "c": {"300 K": [0.05, 0.5, 4.9, 38], "600 K": [0.047, 0.47, 4.6, 34], "900 K": [0.043, 0.41, 4.0, 30]}}, "undoped_seebeck_coefficient_microvolt_per_K": {"600 K": 96, "900 K": 24}, "undoped_seebeck_coefficient_with_scattering_by_density_of_states_microvolt_per_K": {"600 K": 605, "900 K": 384}, "undoped_seebeck_coefficient_by_axis_microvolt_per_K": {"a": {"600 K": 232, "900 K": 126}, "c": {"600 K": -595, "900 K": -489}}, "undoped_conductivity_over_relaxation_time_1e18_per_ohm_m_s": {"600 K": 0.00036, "900 K": 0.016}, "undoped_conductivity_over_relaxation_time_by_axis_1e18_per_ohm_m_s": {"a": {"600 K": 0.00045, "900 K": 0.02}, "c": {"600 K": 0.00018, "900 K": 0.0079}}, "undoped_carriers_of_each_sign_per_cm3": {"600 K": 2900000000000000.0, "900 K": 1.5e+17}, "fermi_level_above_the_conduction_band_bottom_eV": {"300 K": [-0.08, -0.02, 0.07, 0.27], "600 K": [-0.23, -0.11, 0.03, 0.26], "900 K": [-0.4, -0.22, -0.03, 0.24]}, "conductivity_mass_in_electron_masses": {"300 K": [0.5, 0.5, 0.51, 0.63], "600 K": [0.53, 0.53, 0.54, 0.69], "900 K": [0.59, 0.59, 0.61, 0.77]}, "seebeck_mass_in_electron_masses": {"300 K": [1.0, 1.0, 1.1, 1.2], "600 K": [1.1, 1.1, 1.2, 1.1], "900 K": [1.2, 1.2, 1.2, 1.1]}, "highest_power_factor_over_relaxation_time_1e10_W_per_m_K2_s": {"300 K": 11, "600 K": 29, "900 K": 42}, "doping_at_that_power_factor_per_cm3": {"300 K": 4e+20, "600 K": 3e+20, "900 K": 4e+20}, "seebeck_coefficient_at_that_power_factor_microvolt_per_K": {"300 K": -71, "600 K": -134, "900 K": -163}, "with_a_coefficient_of_at_least_100_microvolt_per_K": {"highest_power_factor_over_relaxation_time_1e10_W_per_m_K2_s": {"300 K": 9.7}, "doping_at_that_power_factor_per_cm3": {"300 K": 2e+20}, "seebeck_coefficient_at_that_power_factor_microvolt_per_K": {"300 K": -100}}, "gap_of_these_bands_eV": 0.99}, "ground_state": {"method": "r²SCAN+rVV10", "program": "dft", "energy_above_hull_meV_per_atom": 0, "magnetic_order": "none"}, "notes_on_the_results": {"notes": ["The bands are r²SCAN's, corrected by a fit to HSE06's own levels at 34 k-points. Near the edges the fit misses a point that is left out of it by about 7 meV, on average.", "The bands have a gap of 0.99 eV, against a gap of 0.82 eV in r²SCAN with spin–orbit coupling. HSE06 was made self-consistent on a thin k-mesh, which can widen a narrow gap by about 0.05 eV.", "Within 0.3 eV of their bottom, the conduction bands have minima at the zone-boundary point k = (0.5, 0.5, 0) (2 valleys), at Γ (one valley, 0.08 eV higher), at a point near k = (0, 0, 0.75) (2 valleys, 0.14 eV higher) and at the zone-boundary point k = (0, 0, 1) (one valley, 0.29 eV higher). Here k is in the reciprocal axes of the conventional cell. Valleys with a barrier of under 15 meV between them count as one.", "The undoped crystal's own electrons and holes change the coefficient by 10 μV/K or more up to 10¹⁸ per cm³ at 900 K, and the second set's often at heavier doping and lower temperature too. Those values hang on the gap, and on giving electrons and holes the same relaxation time.", "The undoped values hang on the gap, and the coefficient above all on the assumption that electrons and holes have the same relaxation time. At 600 K they hold only for a perfect crystal, since a real one's defects can outnumber so few carriers. At 300 K the gap is too wide for the sums to give them.", "The highest power factor is sought among the dopings of 10¹⁷ to 10²¹ per cm³ that give the coefficient the carriers' own sign, and leave the Fermi level within 0.5 eV of the gap. At 300 K its coefficient is under 100 μV/K in size, so the carriers' own conduction of heat would leave a poor thermoelectric."]}, "run_times": {"this_property": ["r²SCAN single point, 2 runs (18 atoms): 16 s (16 k-points) and 25 s (75 k-points) on 4 vCPUs (AMD EPYC).", "r²SCAN single point with band energies (18 atoms, 16 k-points, bands at 37 k-points): 14 s on 16 vCPUs (AMD EPYC).", "r²SCAN single point with band energies (18 atoms, 16 k-points, bands at 14 k-points): 20 s on 4 vCPUs (AMD EPYC).", "r²SCAN+SOC single point with band energies, 8 runs (18 atoms, 16 k-points): from 12 s (bands at 12 k-points) to 98 s (bands at 45 k-points) on 16 vCPUs, summing to 6.0 min.", "Gaussian-process model of a hybrid's correction to the bands, 3 runs: 1 s each on 4 vCPUs (AMD EPYC), summing to 3 s.", "HSE06+SOC single point with band energies, 4 runs (18 atoms, 2×2×2 k-mesh, light settings): from 73 s (bands at 6 k-points) to 1.8 min (bands at 9 k-points) on 32 vCPUs (Intel Xeon), summing to 6.1 min.", "BoltzTraP2, band interpolation and Boltzmann transport (18 atoms, 13 bands, 167 irreducible k-points): 4 s on 4 vCPUs (AMD EPYC).", "BoltzTraP2, band interpolation and search for valleys (18 atoms, 13 bands, 167 irreducible k-points): 3 s on 4 vCPUs (AMD EPYC).", "Together these used 5.0 vCPU-hours."]}}